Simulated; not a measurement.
{"property": "segregation of a dopant, solute or vacancy to a planar fault", "host": "SiC", "host_structure": "zinc-blende", "fault": "intrinsic stacking fault on (1 1 1)", "guest": "B on a site of C, at a charge of −1", "series": ["Guests on sites of C at the intrinsic stacking fault on (1 1 1) in zinc-blende SiC"], "definition": "A segregation energy is that of the cell with the guest at a site, less that with it at the reference, 12.9 Å from the fault's middle. A negative one means that the fault binds the guest. The cell has a uniform background of opposite charge, and no free carriers. The record is for this charge alone, which needn't be the stable one. The fault is polar: in r²SCAN an electron's potential energy steps by +0.244 eV across it, as the height rises towards the cation face. So a negative guest lies 0.244 eV higher anywhere above the fault, until free carriers screen the step. Its energies are shifted to count from the crystal on the other side, with the repeated cell's own field taken out. Every method takes r²SCAN's step, so they agree more than they otherwise would. ", "method": "r²SCAN in VASP 6.6.1, with plane waves and PAW, in a fixed periodic cell of 264 sites, in which the faults lie 28 Å apart and the guest 10.7 Å from its images. The learned potential PET-MAD, which knows no charge, relaxed 24 starts, with the guest or its neighbours pushed off each site. r²SCAN relaxed every atom, from each ideal site, shaken and without symmetry. It took the PAW files C, Si and B, and our own optimiser moved the atoms. Any Bader charges are critic2's, on VASP's grid, and any moments are within the PAW spheres. The plane waves had a cutoff of 500 eV, with Gaussian smearing of 0.01 eV, and energies are taken to zero width. The k-mesh was 2×2×1, shifted off Γ. Each final structure was run with and without spin, unless it had closed shells and a gap of over 0.4 eV, and the lower state kept. HSE06 and PBEsol repeated the main sites as single points on r²SCAN's structures, at 500 and 500 eV. The structures were scaled by 1.001 for PBEsol, which brings the pure host to that functional's own volume. HSE06 began from r²SCAN's spin, at the one k-point (¼, ¼, ¼) and with a coarser grid for the orbitals, and its energies add r²SCAN's change from those to its own mesh and grid. There is no spin–orbit coupling, and no vibration or temperature. Neighbours are listed out to 2.30 Å, or to 1.22 times the nearest one's distance if that is more. The clean fault's and the perfect crystal's values are from smaller cells, with their own meshes and cutoffs. VASP's warning BRMIX is harmless where it comes from starting a charged cell with neutral atoms' densities.", "known_errors": "No segregation energy has been checked against a measurement. Wider or longer cells moved ten guests' energies by 0.003 eV (3%) on average, and at most by 0.019. A search with about three times the starts, and harder shakes, changed one of 32 cases drawn at random by over 0.01 eV: an interstitial H, by 0.08. None of those guests had a lone pair. Any checks and tests that are quoted were made in another program, our DFT code, on like cells. On 33 cases in semiconductors, the two programs' segregation energies differed on average by 0.005 eV (2%) in r²SCAN and 0.004 (2%) in HSE06, and at most by 0.04 of 1.5 eV.", "segregation_energy_on_the_site_nearest_the_fault's_middle_eV": {"r2SCAN": 0.064, "HSE06": 0.063, "PBEsol": 0.057}, "agreement": "The methods agree on the sign. They span 0.007, or 11% of their mean size.", "lowest_site_near_the_fault": {"height_ang": -2.84, "segregation_energy_eV": {"r2SCAN": -0.038, "HSE06": -0.039, "PBEsol": -0.036}}, "sites": [{"height_ang": -0.32, "segregation_energy_eV": {"r2SCAN": 0.064, "HSE06": 0.063, "PBEsol": 0.057}, "r2SCAN": {"without_the_guest": {"stacking": "hexagonal", "neighbours_ang": "3 Si at 1.886, 1 Si at 1.891"}, "neighbours_ang": "3 Si at 1.906, 1 Si at 1.917", "move_off_the_site_ang": 0.0, "bader_charge_e": -2.6, "gap_on_a_mesh_that_misses_the_band_edges_eV": 1.53}}, {"height_ang": 2.21, "segregation_energy_eV": {"r2SCAN": 0.219, "HSE06": 0.222, "PBEsol": 0.209}, "r2SCAN": {"without_the_guest": {"stacking": "hexagonal", "neighbours_ang": "3 Si at 1.885, 1 Si at 1.891"}, "neighbours_ang": "3 Si at 1.904, 1 Si at 1.916", "move_off_the_site_ang": 0.01, "bader_charge_e": -2.6, "gap_on_a_mesh_that_misses_the_band_edges_eV": 1.46}}, {"height_ang": -2.84, "segregation_energy_eV": {"r2SCAN": -0.038, "HSE06": -0.039, "PBEsol": -0.036}, "r2SCAN": {"without_the_guest": {"stacking": "cubic", "neighbours_ang": "4 Si at 1.887"}, "neighbours_ang": "4 Si at 1.907", "move_off_the_site_ang": 0.0, "bader_charge_e": -2.6, "gap_on_a_mesh_that_misses_the_band_edges_eV": 1.65}}, {"height_ang": 4.72, "segregation_energy_eV": {"r2SCAN": 0.244}, "r2SCAN": {"without_the_guest": {"stacking": "cubic", "neighbours_ang": "4 Si at 1.885"}, "neighbours_ang": "4 Si at 1.905", "move_off_the_site_ang": 0.0, "bader_charge_e": -2.6, "gap_on_a_mesh_that_misses_the_band_edges_eV": 1.48}}, {"height_ang": 12.26, "segregation_energy_eV": {"r2SCAN": 0.244}, "r2SCAN": {"without_the_guest": {"stacking": "cubic", "neighbours_ang": "4 Si at 1.885"}, "neighbours_ang": "4 Si at 1.906", "move_off_the_site_ang": 0.0, "bader_charge_e": -2.6, "gap_on_a_mesh_that_misses_the_band_edges_eV": 1.68}}, {"height_ang": -12.89, "role": "the reference", "stands_at_eV": 0.0, "r2SCAN": {"without_the_guest": {"stacking": "cubic", "neighbours_ang": "4 Si at 1.885"}, "neighbours_ang": "4 Si at 1.906", "move_off_the_site_ang": 0.0, "bader_charge_e": -2.6, "gap_on_a_mesh_that_misses_the_band_edges_eV": 1.76}}], "clean_fault_r2SCAN": {"energy_mJ_per_m2": 17.3, "expansion_along_the_normal_ang": 0.017, "volume_for_each_site_ang3": 10.32}, "perfect_crystal_r2SCAN": {"space_group": "F-43m (216)", "unstrained_cell_to_which_the_indices_refer": {"a_ang": 4.354, "b_ang": 4.354, "c_ang": 4.354, "alpha": 90.0, "beta": 90.0, "gamma": 90.0}, "bulk_modulus_at_fixed_shape_and_sites_GPa": 228, "unstrained_gap_on_its_own_denser_mesh_eV": 1.73}, "structures_r2SCAN": {"about": "The atoms are those nearest the guest, in Å from it, with z along the fault's normal.", "cell_ang": [[9.236, -5.333, 0.0], [0.0, 10.665, 0.0], [0.0, 0.0, 27.668]], "at_a_height_of_-0.32_ang": ["B 0.000 0.000 0.000", "Si 0.000 -1.797 0.634", "Si 1.556 0.899 0.634", "Si -1.556 0.899 0.633", "Si 0.000 0.001 -1.917", "C 1.559 2.689 -0.004", "C 3.108 0.006 -0.004", "C -1.549 -2.695 -0.004", "C 1.549 -2.694 -0.004", "C -3.108 0.006 -0.004", "C -1.559 2.689 -0.004", "C 1.558 0.899 2.542", "C 0.000 -1.798 2.542", "C -1.557 0.899 2.542", "Si 0.000 0.000 3.120", "C 0.000 -1.792 -2.560", "C 1.553 0.897 -2.560", "C -1.552 0.897 -2.561"], "at_the_reference": ["B 0.000 0.000 0.000", "Si -1.557 -0.899 0.633", "Si 1.557 -0.899 0.633", "Si 0.000 1.797 0.633", "Si 0.000 0.000 -1.908", "C 1.557 -2.691 0.002", "C 1.552 2.694 0.002", "C 3.109 -0.003 0.002", "C -1.557 -2.691 0.002", "C -3.109 -0.003 0.002", "C -1.552 2.694 0.002", "C 1.554 0.897 -2.544", "C -1.558 -0.899 2.541", "C 1.557 -0.899 2.542", "C 0.000 -1.794 -2.544", "C 0.000 1.799 2.541", "C -1.554 0.897 -2.544"]}, "run_times": ["r²SCAN relaxation of the perfect crystal, in VASP (2 atoms): 102 s on 16 vCPUs (AMD EPYC).", "r²SCAN relaxation of a fault, with single points of it and of the perfect crystal, in VASP, 2 runs (22 to 40 atoms): 481 to 1,114 s each on 32 vCPUs (AMD EPYC).", "a search of a guest's sites and forms on the learned potential PET-MAD (264 atoms): 207 s on 16 vCPUs (AMD EPYC).", "r²SCAN runs of the wide cell without a guest, in VASP, 2 runs (264 atoms): 948 to 3,918 s each on 32 vCPUs (AMD EPYC, Intel Xeon).", "r²SCAN relaxation and single point of a guest at one site, in VASP, 6 runs (264 atoms): 2,913 to 6,286 s each on 32 vCPUs (AMD EPYC, Intel Xeon).", "HSE06 single points on r²SCAN's structures, in VASP, 4 runs (264 atoms): 1,814 to 2,453 s each on 32 vCPUs (AMD EPYC).", "PBEsol search for the perfect crystal's volume, in VASP (2 atoms): 15 s on 16 vCPUs (AMD EPYC).", "PBEsol single points on r²SCAN's structures, in VASP, 4 runs (264 atoms): 248 to 443 s each on 32 vCPUs (AMD EPYC, Intel Xeon)."]}